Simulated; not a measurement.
{"property": "local vibrational modes of a defect", "host": "monoclinic HfO₂", "formula": "HfO2", "defect": "Ca on a site of Hf paired with Si on a site of Hf", "symbol": "Ca_Hf–Si_Hf", "charge": "-2", "space_group_of_the_host": "P2_1/c", "series": ["Local modes of Si on a site of Hf paired with another defect, in monoclinic HfO₂", "Local modes of Ca_Hf–Si_Hf in monoclinic HfO₂, by charge", "Local modes of Ca_Hf–Si_Hf(-2) across hosts"], "method": "Every value is calculated by DFT, and not measured, in the plane-wave PAW program VASP 6.6.1, and is in the meta-GGA r²SCAN unless it's under another method's name. The cell has 96 sites, on the lattice of r²SCAN in our DFT code, with one mean-value k-point, a cutoff of 500 eV and the PAW files Ca_sv_GW, Hf_sv_GW, O_GW_new and Si. Its charge has a uniform background, and its forces no correction for that. Each run began with a rough one in PBEsol, from neutral atoms, whose mismatch in charge can set off a BRMIX warning there. The form and spin that it starts from were the lowest at this charge in HSE06, in a search of many sites, shapes and spins in our DFT code, on an earlier build, in which this charge is stable for some Fermi levels. That leaves out states whose carrier spreads into the host's bands. Such a search misses a lower form in about 4% of cases. r²SCAN relaxed that start, and moved the light atom (Si#1) by ±0.02 Å along three axes. The other force constants began as the perfect supercell's in r²SCAN, with guessed springs for new bonds. Those that a local mode needs were then calculated, by further moves along it, until at least 95% of it lay along calculated moves. That analysis is by our own code. To compare methods, the screened hybrid HSE06 and the GGAs PBEsol and RPBE were each set to relax the defect in that cell, and to move it there along the highest of those modes, up to three (only the highest of a degenerate set), allowing for a small change in their shape. All keep that one lattice. Each method's own would change its values. There is no dispersion term, spin–orbit coupling, temperature or zero-point expansion of the lattice.", "lab_check": "For modes of heavier atoms, r²SCAN passed a check against 45 measured lines in semiconductors, with none in an oxide. It found no mode for one. Its harmonic values of the rest were 2.0% off on average and 9% at worst, and its changes between defects in one host were 8% off, with the right sign in 269 of the 270 that were over 3%. HSE06 was about 2% off, and PBEsol and RPBE 3 to 4% too low. Over both H and heavier atoms, 45 isotope shifts were 4.6% off. Most of the measured lines were read in abstracts, reviews and tables, and no mode in a gap of the host's bands was among them.", "known_error": "In 95 defects in oxides, nitrides and other crystals with wide gaps, a cell of about twice this size changed local modes by 0.5% on average and 2.6% at most, but for one that relaxed otherwise. A 2×2×2 k-mesh changed those of about 120 defects by 0.2% on average and 3% at most. Harder PAW files at 950 eV changed 115 defects' modes by 0.5% on average and 7% at most. Moving every atom changed three defects' by at most 0.2%. A mode near a band's edge can count as local in one cell and not in another, and one can be missed if it's weakly localised, above all in a gap, or if it lies mostly on a displaced neighbour. Under 1,000 cm⁻¹ HSE06's values, which come from its forces, are now and then rough. ", "definitions": "A local mode here lies outside the perfect crystal's phonon bands (over 1% above their top, or in a gap and 2.5% clear of them), and has at least 30% of its kinetic energy on the light atoms and their neighbours. The defect's other atoms may have modes of their own, which are given apart, and only where they were calculated and lie over 2% above the bands. The point group is that of the atoms within about 3 Å of the defect, to 0.05 Å. Modes that it makes degenerate are given as one, at their mean, since the cell's shape and its k-points can split them, and can lower the point group too. Wavenumbers are harmonic unless they're called anharmonic, and are for each element's commonest isotope. Whether a mode shows in infrared absorption or Raman scattering isn't calculated. A light atom's force constants and own wavenumbers are with every other atom held, along its three principal axes, and aren't lines of a spectrum. Its quartiles are those of the wavenumbers among which its kinetic energy along that axis is shared once all atoms move. Inside the host's bands these are rough, since they rest mostly on the perfect crystal's force constants, and are no sharp lines. A small v is a vacancy.", "notes": ["In the search r²SCAN preferred a somewhat different structure, so in r²SCAN this one may be metastable."], "structure_in_r²SCAN": {"shape": "One Ca lies on a 7-fold site of Hf, with 7 O at 2.18 to 2.42 Å. One Si lies 0.59 Å from a 7-fold site of Hf, with 4 O at 1.62 to 1.71 Å. Those two atoms are 2.99 Å apart.", "point_group": "C1", "atoms_Å": {"Si#1": "0.000 0.000 0.000", "O#2": "-1.259 0.988 -0.237", "O#3": "0.153 -0.633 -1.535", "O#4": "-0.617 -1.371 0.725", "O#5": "1.050 0.958 0.955", "Ca#6": "-1.851 0.295 -2.331"}, "largest_force_left_eV/Å": 0.008}, "electrons_in_r²SCAN": {"net_spin_μB": 0, "least_gap_within_one_spin_at_the_k_point_eV": 4.72, "energies_of_other_net_spins_above_it_unrelaxed_eV": {"2 μB": 4.78}}, "top_of_the_host's_phonon_bands_in_r²SCAN": "820 cm⁻¹, from the force constants of a perfect cell of 144 sites. Those lack the long-range field of the longest longitudinal optical waves, which may lie higher, or in a gap. Without that field a gap among the optical bands can also close, and a mode in it then isn't listed.", "local_modes": [{"r²SCAN_wavenumber_cm⁻¹": 989, "degeneracy": 1, "lies": "21% above the host's phonon bands", "motion": "It mainly stretches O#2–Si#1.", "shares_of_its_kinetic_energy": {"O#2": 0.75, "Si#1": 0.18, "O#3": 0.02}, "moves_for_a_longest_of_1": {"Si#1": "0.28 -0.23 0.07", "O#2": "-0.74 0.67 -0.02", "O#3": "0.06 -0.09 -0.13", "O#4": "-0.02 -0.06 0.04", "O#5": "0.04 0.03 0.04"}, "changes_of_bonds_with_those_moves": {"Si#1–O#2": 1.36, "Si#1–O#3": 0.12}, "isotopes_in_r²SCAN": [{"change": "³⁰Si in place of ²⁸Si at Si#1", "wavenumber_cm⁻¹": 983, "shift_cm⁻¹": -5.8}, {"change": "¹⁸O in place of ¹⁶O at O#2", "wavenumber_cm⁻¹": 947, "shift_cm⁻¹": -41.7}], "by_method_cm⁻¹": {"r²SCAN": 989, "HSE06": 990, "PBEsol": 961, "RPBE": 973}, "methods'_range_as_%_of_their_mean": 3.0}, {"r²SCAN_wavenumber_cm⁻¹": 871, "degeneracy": 1, "lies": "6% above the host's phonon bands", "shares_of_its_kinetic_energy": {"O#4": 0.35, "O#3": 0.31, "Si#1": 0.22}, "moves_for_a_longest_of_1": {"Si#1": "0.03 0.57 0.17", "O#2": "0.02 0.02 0.06", "O#3": "0.29 -0.43 -0.80", "O#4": "-0.28 -0.77 0.57", "O#5": "-0.04 -0.09 -0.05"}, "changes_of_bonds_with_those_moves": {"Si#1–O#2": -0.31, "Si#1–O#3": 1.29, "Si#1–O#4": 1.39, "Si#1–O#5": -0.53}, "isotopes_in_r²SCAN": [{"change": "³⁰Si in place of ²⁸Si at Si#1", "wavenumber_cm⁻¹": 865, "shift_cm⁻¹": -6.2}], "by_method_cm⁻¹": {"r²SCAN": 871, "HSE06": 878, "PBEsol": 843, "RPBE": 851}, "methods'_range_as_%_of_their_mean": 4.0}], "light_atoms_in_r²SCAN": [{"atom": "Si#1", "neighbours_Å": {"O#2": 1.618, "O#3": 1.668, "O#4": 1.669, "O#5": 1.712}, "principal_axes": [{"axis": "-0.56 0.81 -0.15", "force_constant_eV/Å²": 41.8, "own_wavenumber_cm⁻¹": 638, "quartiles_cm⁻¹": [400, 540, 870]}, {"axis": "-0.39 -0.42 -0.82", "force_constant_eV/Å²": 37.3, "own_wavenumber_cm⁻¹": 602, "quartiles_cm⁻¹": [390, 590, 750]}, {"axis": "0.73 0.41 -0.55", "force_constant_eV/Å²": 30.6, "own_wavenumber_cm⁻¹": 545, "quartiles_cm⁻¹": [310, 470, 700]}]}], "bonds_by_method_Å": {"mean from Si#1 to O#2, O#3 and O#4": {"r²SCAN": 1.652, "HSE06": 1.649, "PBEsol": 1.663, "RPBE": 1.662}}, "host_crystal": {"primitive_cell_Å": ["5.1136 0.0000 -0.0068", "0.0000 5.1816 0.0000", "-0.8647 0.0000 5.2237"], "supercell_matrices": {"96 sites": [[0, 0, -2], [2, 0, 1], [-1, -2, 0]]}}, "run_times": ["r²SCAN relaxation, force constants and local modes, in VASP, in the small cell (96 atoms): 4,628 s on 16 vCPUs (AMD EPYC).", "HSE06 relaxation and displacements, in VASP, in the small cell (96 atoms): 7,102 s on 32 vCPUs (AMD EPYC).", "PBEsol relaxation and displacements, in VASP, in the small cell (96 atoms): 1,731 s on 16 vCPUs (AMD EPYC).", "RPBE relaxation and displacements, in VASP, in the small cell (96 atoms): 1,695 s on 16 vCPUs (Intel Xeon).", "r²SCAN single point at another spin, in VASP, in the small cell (96 atoms): 216 s on 32 vCPUs (AMD EPYC)."]}